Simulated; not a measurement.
{"series": "Ordered monolayers: R = phenyl; bare tetragonal SrTiO₃(001), TiO₂-ended; 3.30 molecules per nm²", "what_changes": "the head", "about": "These values are gathered from the members' own records, and the series may have further members that aren't given here. A pair of members is compared in the methods that have both. The methods disagree on it if two put it in opposite orders, each by more than any stated margin, and it's otherwise too close to tell if one is within that margin. Signs are counted likewise. A percentage is null where the mean size is within the margin. Agreement between methods doesn't show that they're right.", "quantities": [{"quantity": "the energy of the equation, per molecule, in eV", "methods_and_checks": ["Plane-wave PAW DFT in VASP 6.6.1, at 0 K with no vibrations. rev-vdW-DF2 relaxed the structures, and r²SCAN+rVV10, optB88-vdW and BEEF-vdW are single points on those. These calculations missed our marks against measured monolayers, as their changes of work function are off by 69 to 87%, mostly too negative, and their energies are unchecked. A second, harder search of 55 random layers found a packing over 0.1 eV lower for 3 of them, by up to 0.3 eV (16%). It moved their changes of work function, which depend strongly on the packing, by about 0.14 eV (12%) on average, and by up to 1.6 eV."], "members": [{"member": "R–COOH → RCOO* + H*", "rev-vdW-DF2": -2.45, "r²SCAN+rVV10": -2.74, "optB88-vdW": -2.69, "BEEF-vdW": -2.12}, {"member": "R–NH₂ → RNH₂*", "rev-vdW-DF2": -1.33, "r²SCAN+rVV10": -1.5, "optB88-vdW": -1.55, "BEEF-vdW": -0.93}, {"member": "R–OH → RO* + H*", "rev-vdW-DF2": -1.71, "r²SCAN+rVV10": -1.94, "optB88-vdW": -1.92, "BEEF-vdW": -1.33}, {"member": "R–PO(OH)₂ → RPO₃H* + H*", "rev-vdW-DF2": -3.33, "r²SCAN+rVV10": -3.68, "optB88-vdW": -3.6, "BEEF-vdW": -2.9}, {"member": "R–SH → RS* + H*", "rev-vdW-DF2": -1.43, "r²SCAN+rVV10": -1.69, "optB88-vdW": -1.63, "BEEF-vdW": -0.91}, {"member": "R–SO₃H → RSO₃* + H*", "rev-vdW-DF2": -2.91, "r²SCAN+rVV10": -3.22, "optB88-vdW": -3.19, "BEEF-vdW": -2.6}], "agreement": {"margin": 0.1, "all methods": {"on_each_member's_sign": {"agree": 6, "disagree": 0}, "on_each_pair's_order": {"agree": 14, "disagree": 0, "too_close_to_tell": 1}}, "r²SCAN+rVV10 against rev-vdW-DF2": {"on_each_member's_sign": {"agree": 6, "disagree": 0}, "on_each_pair's_order": {"agree": 14, "disagree": 0, "too_close_to_tell": 1}, "mean_difference": -0.268, "mean_absolute_difference_as_percent_of_the_mean_size": 12.2, "mean_absolute_difference_in_changes_between_members_as_percent_of_their_mean_size": 7.7}, "optB88-vdW against rev-vdW-DF2": {"on_each_member's_sign": {"agree": 6, "disagree": 0}, "on_each_pair's_order": {"agree": 14, "disagree": 0, "too_close_to_tell": 1}, "mean_difference": -0.237, "mean_absolute_difference_as_percent_of_the_mean_size": 10.8, "mean_absolute_difference_in_changes_between_members_as_percent_of_their_mean_size": 4.0}, "BEEF-vdW against rev-vdW-DF2": {"on_each_member's_sign": {"agree": 6, "disagree": 0}, "on_each_pair's_order": {"agree": 14, "disagree": 0, "too_close_to_tell": 1}, "mean_difference": 0.395, "mean_absolute_difference_as_percent_of_the_mean_size": 18.0, "mean_absolute_difference_in_changes_between_members_as_percent_of_their_mean_size": 9.0}}}, {"quantity": "the change of work function, in eV", "methods_and_checks": ["Plane-wave PAW DFT in VASP 6.6.1, at 0 K with no vibrations. rev-vdW-DF2 relaxed the structures, and r²SCAN+rVV10, optB88-vdW and BEEF-vdW are single points on those. These calculations missed our marks against measured monolayers, as their changes of work function are off by 69 to 87%, mostly too negative, and their energies are unchecked. A second, harder search of 55 random layers found a packing over 0.1 eV lower for 3 of them, by up to 0.3 eV (16%). It moved their changes of work function, which depend strongly on the packing, by about 0.14 eV (12%) on average, and by up to 1.6 eV."], "members": [{"member": "R–COOH → RCOO* + H*", "rev-vdW-DF2": -1.16, "r²SCAN+rVV10": -1.11, "optB88-vdW": -1.16, "BEEF-vdW": -1.09}, {"member": "R–NH₂ → RNH₂*", "rev-vdW-DF2": -1.47, "r²SCAN+rVV10": -1.46, "optB88-vdW": -1.48, "BEEF-vdW": -1.46}, {"member": "R–OH → RO* + H*", "rev-vdW-DF2": -0.32, "r²SCAN+rVV10": -0.2, "optB88-vdW": -0.31, "BEEF-vdW": -0.24}, {"member": "R–PO(OH)₂ → RPO₃H* + H*", "rev-vdW-DF2": -1.12, "r²SCAN+rVV10": -1.05, "optB88-vdW": -1.12, "BEEF-vdW": -1.05}, {"member": "R–SH → RS* + H*", "rev-vdW-DF2": -0.01, "r²SCAN+rVV10": 0.13, "optB88-vdW": -0.01, "BEEF-vdW": 0.05}, {"member": "R–SO₃H → RSO₃* + H*", "rev-vdW-DF2": -1.07, "r²SCAN+rVV10": -1.0, "optB88-vdW": -1.07, "BEEF-vdW": -0.97}], "agreement": {"margin": 0.3, "all methods": {"on_each_member's_sign": {"agree": 4, "disagree": 0, "too_close_to_tell": 2}, "on_each_pair's_order": {"agree": 11, "disagree": 0, "too_close_to_tell": 4}}, "r²SCAN+rVV10 against rev-vdW-DF2": {"on_each_member's_sign": {"agree": 4, "disagree": 0, "too_close_to_tell": 2}, "on_each_pair's_order": {"agree": 12, "disagree": 0, "too_close_to_tell": 3}, "mean_difference": 0.0767, "mean_absolute_difference_as_percent_of_the_mean_size": 8.9, "mean_absolute_difference_in_changes_between_members_as_percent_of_their_mean_size": 8.7}, "optB88-vdW against rev-vdW-DF2": {"on_each_member's_sign": {"agree": 5, "disagree": 0, "too_close_to_tell": 1}, "on_each_pair's_order": {"agree": 11, "disagree": 0, "too_close_to_tell": 4}, "mean_difference": 0.0, "mean_absolute_difference_as_percent_of_the_mean_size": 0.4, "mean_absolute_difference_in_changes_between_members_as_percent_of_their_mean_size": 1.0}, "BEEF-vdW against rev-vdW-DF2": {"on_each_member's_sign": {"agree": 4, "disagree": 0, "too_close_to_tell": 2}, "on_each_pair's_order": {"agree": 11, "disagree": 0, "too_close_to_tell": 4}, "mean_difference": 0.065, "mean_absolute_difference_as_percent_of_the_mean_size": 7.6, "mean_absolute_difference_in_changes_between_members_as_percent_of_their_mean_size": 5.2}}}]}